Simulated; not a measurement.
{"formula": "BaRh4P2", "space_group": "P4_2/mnm", "property": "Bader charges", "method": {"name": "r²SCAN, with Bader's analysis of the density", "program": "our DFT code", "known_error": "In our tests on over 100 crystals, our DFT code's and VASP's mean charges of an element differed by 0.01 e in the median, and by about 0.3 e at most, in perchlorates, where our DFT code's match a calculation with all the electrons."}, "notes": ["A Bader charge is not an oxidation state: in a salt it's usually smaller, and in an alloy it also counts how the atoms share the space.", "Our own script averages the atoms' charges, and gives any maximum of the density on a bond between two like atoms of a non-metal or metalloid to those atoms.", "Electrons between the atoms, as in an electride, count as an atom's unless the density has a maximum there."], "values": {"mean_charges_e": {"Ba": 1.2, "Rh": -0.14, "P": -0.33}, "mean_basin_volumes_Å3": {"Ba": 20.8, "Rh": 15.9, "P": 14.9}}, "structure": {"cell": {"a": 7.922, "c": 3.645}, "sites": [["Ba", "2a", 0, 0, 0], ["Rh", "8i", 0.1636, 0.583, 0], ["P", "4f", 0.2682, 0.2682, 0]], "relaxed_in": "r²SCAN", "starting_structure": "a guess, made by putting other elements into a known structure and scaling its cell"}, "ground_state": {"method": "r²SCAN", "program": "our DFT code", "energy_above_hull_meV_per_atom": 177, "magnetic_order": "none"}, "run_times": {"this_property": ["Our DFT code, r²SCAN single point with Bader charges (14 atoms, 400 k-points): 64 s on 4 vCPUs (Intel Xeon)."]}}